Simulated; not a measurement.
{"formula": "La3CF5", "space_group": "C2/c", "property": "band gap", "method": {"name": "HSE06, without phonons or spin–orbit coupling, but for the values that name the coupling", "program": "dft", "known_error": "In our tests on 150 semiconductors to which it gave 1 to 4 eV, HSE06 missed the measured gap by 0.3 eV on average, and was up to about 1 eV too narrow in ionic ones."}, "structure": {"cell": {"a": 11.84, "b": 8.364, "c": 13.842, "beta": 115.41}, "sites": [["La", "8f", 0.0735, 0.1123, 0.4269], ["La", "8f", 0.0742, 0.3593, 0.9186], ["La", "8f", 0.2325, 0.1246, 0.7334], ["C", "8f", 0.0411, 0.1339, 0.5867], ["F", "8f", 0.0455, 0.3908, 0.0902], ["F", "8f", 0.1299, 0.3847, 0.7617], ["F", "8f", 0.1348, 0.1366, 0.2553], ["F", "8f", 0.2045, 0.3795, 0.4203], ["F", "8f", 0.2205, 0.1326, 0.915]], "relaxed_in": "r²SCAN", "starting_structure": "a guess, made by putting other elements into another crystal's structure, and relaxing or resizing it with learned potentials"}, "values": {"band_gap_eV": 3.14, "gap_type": "direct", "valence_top_at": "Γ", "conduction_bottom_at": "Γ", "least_direct_gap_eV": 3.14, "band_gap_with_spin_orbit_eV": 3.14}, "ground_state": {"method": "r²SCAN", "program": "dft", "energy_above_hull_meV_per_atom": 0, "band_gap_eV": 2.45, "magnetic_order": "none"}, "notes_on_the_results": {"notes": ["Spin–orbit coupling doesn't change the gap in r²SCAN on this structure, and so is taken not to change HSE06's."]}, "run_times": {"this_property": ["HSE06 single point with band energies (36 atoms, 24 k-points, bands at 2 k-points): 52 s on 32 vCPUs (AMD EPYC).", "r²SCAN+SOC single point with band energies (36 atoms, 24 k-points, with a search for the band edges over many further k-points): 85 s on 16 vCPUs (AMD EPYC).", "Together these used 50 vCPU-minutes.", "Of these, the runs added for a study of the band edges with spin–orbit coupling (methods run: r²SCAN+SOC) used 23 vCPU-minutes.", "A calculation may also rest on runs that weren't added for it."]}}